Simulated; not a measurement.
{"series": "Ordered monolayers: R–OH → RO* + ½ H₂; bare Co(0001); 3.81 molecules per nm²", "what_changes": "the tail", "about": "These values are gathered from the members' own records, and the series may have further members that aren't given here. A pair of members is compared in the methods that have both. The methods disagree on it if two put it in opposite orders, each by more than any stated margin, and it's otherwise too close to tell if one is within that margin. Signs are counted likewise. A percentage is null where the mean size is within the margin. Agreement between methods doesn't show that they're right.", "quantities": [{"quantity": "the energy of the equation, per molecule, in eV", "methods_and_checks": ["Plane-wave PAW DFT in VASP 6.6.1, at 0 K with no vibrations. rev-vdW-DF2 relaxed the structures, and r²SCAN+rVV10, optB88-vdW and BEEF-vdW are single points on those. These calculations missed our marks against measured monolayers, as their changes of work function are off by 69 to 87%, mostly too negative, and their energies are unchecked. A second, harder search of 55 random layers found a packing over 0.1 eV lower for 3 of them, by up to 0.3 eV (16%). It moved their changes of work function, which depend strongly on the packing, by about 0.14 eV (12%) on average, and by up to 1.6 eV."], "members": [{"member": "R = butyl", "rev-vdW-DF2": -1.11, "r²SCAN+rVV10": -1.3, "optB88-vdW": -1.26, "BEEF-vdW": -0.72}, {"member": "R = phenyl", "note": "A ring has leant over, and binds the metal through its own carbons, so its values are unlike an upright layer's, which in BEEF-vdW is often the lower.", "rev-vdW-DF2": -1.34, "r²SCAN+rVV10": -1.31, "optB88-vdW": -1.33, "BEEF-vdW": -0.45}, {"member": "R = octyl", "rev-vdW-DF2": -1.45, "r²SCAN+rVV10": -1.63, "optB88-vdW": -1.73, "BEEF-vdW": -1.06}, {"member": "R = 1H,1H,2H,2H-perfluorodecyl", "rev-vdW-DF2": -1.38, "r²SCAN+rVV10": -1.77, "optB88-vdW": -1.95, "BEEF-vdW": -1.23}, {"member": "R = dodecyl", "rev-vdW-DF2": -1.72, "r²SCAN+rVV10": -1.81, "optB88-vdW": -2.14, "BEEF-vdW": -1.29}, {"member": "R = octadecyl", "rev-vdW-DF2": -2.29, "r²SCAN+rVV10": -2.48, "optB88-vdW": -2.91, "BEEF-vdW": -1.76}], "agreement": {"margin": 0.1, "all methods": {"on_each_member's_sign": {"agree": 6, "disagree": 0}, "on_each_pair's_order": {"agree": 11, "disagree": 1, "too_close_to_tell": 3}}, "r²SCAN+rVV10 against rev-vdW-DF2": {"on_each_member's_sign": {"agree": 6, "disagree": 0}, "on_each_pair's_order": {"agree": 11, "disagree": 0, "too_close_to_tell": 4}, "mean_difference": -0.168, "mean_absolute_difference_as_percent_of_the_mean_size": 11.5, "mean_absolute_difference_in_changes_between_members_as_percent_of_their_mean_size": 33.9}, "optB88-vdW against rev-vdW-DF2": {"on_each_member's_sign": {"agree": 6, "disagree": 0}, "on_each_pair's_order": {"agree": 12, "disagree": 0, "too_close_to_tell": 3}, "mean_difference": -0.338, "mean_absolute_difference_as_percent_of_the_mean_size": 22.1, "mean_absolute_difference_in_changes_between_members_as_percent_of_their_mean_size": 64.0}, "BEEF-vdW against rev-vdW-DF2": {"on_each_member's_sign": {"agree": 6, "disagree": 0}, "on_each_pair's_order": {"agree": 11, "disagree": 1, "too_close_to_tell": 3}, "mean_difference": 0.463, "mean_absolute_difference_as_percent_of_the_mean_size": 29.9, "mean_absolute_difference_in_changes_between_members_as_percent_of_their_mean_size": 58.5}}}, {"quantity": "the change of work function, in eV", "methods_and_checks": ["Plane-wave PAW DFT in VASP 6.6.1, at 0 K with no vibrations. rev-vdW-DF2 relaxed the structures, and r²SCAN+rVV10, optB88-vdW and BEEF-vdW are single points on those. These calculations missed our marks against measured monolayers, as their changes of work function are off by 69 to 87%, mostly too negative, and their energies are unchecked. A second, harder search of 55 random layers found a packing over 0.1 eV lower for 3 of them, by up to 0.3 eV (16%). It moved their changes of work function, which depend strongly on the packing, by about 0.14 eV (12%) on average, and by up to 1.6 eV."], "members": [{"member": "R = butyl", "rev-vdW-DF2": -1.86, "r²SCAN+rVV10": -1.86, "optB88-vdW": -1.81, "BEEF-vdW": -1.69}, {"member": "R = phenyl", "note": "A ring has leant over, and binds the metal through its own carbons, so its values are unlike an upright layer's, which in BEEF-vdW is often the lower.", "rev-vdW-DF2": -1.37, "r²SCAN+rVV10": -1.41, "optB88-vdW": -1.33, "BEEF-vdW": -1.16}, {"member": "R = octyl", "rev-vdW-DF2": -1.85, "r²SCAN+rVV10": -1.86, "optB88-vdW": -1.8, "BEEF-vdW": -1.69}, {"member": "R = 1H,1H,2H,2H-perfluorodecyl", "rev-vdW-DF2": 0.29, "r²SCAN+rVV10": 0.27, "optB88-vdW": 0.34, "BEEF-vdW": 0.47}, {"member": "R = dodecyl", "rev-vdW-DF2": -1.83, "r²SCAN+rVV10": -1.91, "optB88-vdW": -1.8, "BEEF-vdW": -1.69}, {"member": "R = octadecyl", "rev-vdW-DF2": -1.86, "r²SCAN+rVV10": -1.89, "optB88-vdW": -1.81, "BEEF-vdW": -1.71}], "agreement": {"margin": 0.3, "all methods": {"on_each_member's_sign": {"agree": 5, "disagree": 0, "too_close_to_tell": 1}, "on_each_pair's_order": {"agree": 9, "disagree": 0, "too_close_to_tell": 6}}, "r²SCAN+rVV10 against rev-vdW-DF2": {"on_each_member's_sign": {"agree": 5, "disagree": 0, "too_close_to_tell": 1}, "on_each_pair's_order": {"agree": 9, "disagree": 0, "too_close_to_tell": 6}, "mean_difference": -0.03, "mean_absolute_difference_as_percent_of_the_mean_size": 2.0, "mean_absolute_difference_in_changes_between_members_as_percent_of_their_mean_size": 4.1}, "optB88-vdW against rev-vdW-DF2": {"on_each_member's_sign": {"agree": 5, "disagree": 0, "too_close_to_tell": 1}, "on_each_pair's_order": {"agree": 9, "disagree": 0, "too_close_to_tell": 6}, "mean_difference": 0.045, "mean_absolute_difference_as_percent_of_the_mean_size": 3.0, "mean_absolute_difference_in_changes_between_members_as_percent_of_their_mean_size": 1.1}, "BEEF-vdW against rev-vdW-DF2": {"on_each_member's_sign": {"agree": 5, "disagree": 0, "too_close_to_tell": 1}, "on_each_pair's_order": {"agree": 9, "disagree": 0, "too_close_to_tell": 6}, "mean_difference": 0.168, "mean_absolute_difference_as_percent_of_the_mean_size": 11.1, "mean_absolute_difference_in_changes_between_members_as_percent_of_their_mean_size": 3.7}}}]}